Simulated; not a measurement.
{"reaction": "MoO2F2 + SiH4 → Mo(SiH3O)(OH)F2", "what": "[3+2] addition in the gas: the H–SiH3 bond of SiH4 splits between two oxo ligands, which reduces the Mo.", "about": "One reaction of two uncharged molecules in the gas. The first is a precursor for atomic layer or chemical vapour deposition, a fragment of one or the product of its earlier exchanges, and the other a co-reactant, etchant, by-product or radical that it may meet. Such reactions run where doses overlap, and are only analogues of those on a surface. The reaction was listed by rule, so the same pair may react faster in another way, and its molecules may never have been made. Each is taken as a monomer, though some, such as BH3 and many of Al's, dimerise. Formulas show which atoms are joined, and no multiple bonds.", "method": {"program": "PySCF 2.15.1, in Gaussian basis sets with density fitting. Elements beyond Kr have scalar-relativistic core potentials, and lighter ones no relativity.", "search": "The learned potential OrbMol-v2 searched each molecule's shapes, conformers and spins. It sought the path from random guesses with the bonds half made, and by drawing the free molecules together, and followed each saddle down on both sides. Isomers of one complex are taken to interconvert freely.", "structures": "The lowest few forms of each molecule and the lowest path's saddles were relaxed in ωB97X-D3(BJ), in def2-TZVP with def2-SVP on C and H. So were that path's intermediates, and the reactants' complex and the deepest one where the potential binds them by over 34 kJ/mol, in one whole spin. That functional also gave the harmonic vibrations (by finite differences), the dipoles, the Mayer bond orders and the Hirshfeld charges, whose free atoms are spherical, spin-restricted Hartree–Fock ones.", "energies": "Single points on those structures in def2-TZVPD, with no counterpoise correction. ωB97M-V is the main method, and each molecule has the spin that is lowest in it. Open shells are unrestricted, and so is a singlet saddle, pair's complex or molecule with a partly filled d shell, where ωB97X-D3(BJ) finds that lower. Those states were tested for stability only in that functional, from which the others start. The d⁰ molecules of Cr, Ru and Os were tested too, unless a doubt says otherwise, but are taken as open shells only where all four functionals prefer that by 8 kJ/mol or more, since exact exchange favours it. Other singlet molecules are restricted and untested. r²SCAN has no exact exchange, and usually puts barriers too low. Spin–orbit coupling is left out, but for the levels of free O, OH and halogen atoms, which are from separate first-order PBE0 runs in our DFT code.", "CCSD(T)": "On restricted Hartree–Fock orbitals with a frozen core, in def2-TZVPP, plus MP2's change on going to def2-QZVPP. It isn't extrapolated to a complete basis. Transition metals' outer s and p shells, and the d shells of Ga to Br and In to I, are correlated in these valence bases with no counterpoise correction, which overbinds their saddles and complexes (by up to 26 kJ/mol, or 39%, in a few tests in MP2).", "thermal_terms": "Ideal gases at 1 bar, of rigid rotors with unscaled harmonic vibrations, each in one conformer. The entropy of modes under about 100 cm⁻¹ is damped by Grimme's formula. All the methods share these terms.", "rates": "Transition-state theory from the free reactants over each saddle, with Eckart's tunnelling. That is in series with their meeting, as hard spheres 5 Å across, and with the products' parting, by detailed balance with such a meeting (or for a single product, with its falling apart at kT/h). They're forward rates, in the limit of high pressure, with any complex in a steady state. An error of 10 kJ/mol changes one eightfold at 300 °C. The shared entropies' error can be tenfold too, and isn't in the spread."}, "known_errors": ["Against measurements on small molecules, ωB97M-V missed three of our five marks. Its reaction enthalpies are off by 7 kJ/mol on average (8%) in 27 cases with no transition metal, which passed, and by 20 (24%) in 14 with one, which missed. Its 16 rates of abstraction are off threefold on average, which passed. Its 12 other rates are off twentyfold, and their changes between like cases by 106%, which missed. The worst are its only two of transition metals: Ti(NMe2)4 with NH3 is ten million times too slow, for no known reason, and Fe(CO)4 with H2, which changes spin, 20,000 times too fast. Its 20 activation energies are off by 7 kJ/mol (42%), which missed. In that order CCSD(T), which lacks that Ti case, is off by 6%, 16%, elevenfold, eightfold and 21%. Four more cases have no calculated rate. Nearly all the rates are of silanes and germanes, and none is of Mo, W, Ru, Rh or Ir, nor of an exchange between centres, a silylation, an addition to an oxo or a transfer of O.", "In 47 random cases with a rate, most of them small, a separate search from other random starts gave one over ten times higher in 1 (2%), by 300,000 times, and over ten times lower in 2.", "DFT refines only the potential's lowest saddle for a stage, unless that fails. "], "molecules": {"MoO2F2": {"spin": "singlet", "charges_e": ["Mo +1.10"], "dipole_D": 0.82, "symmetry_number": 2}, "SiH4": {"spin": "singlet", "reacting_bonds": ["H–Si 1.48 Å, order 0.96"], "dipole_D": 0.0, "symmetry_number": 12}, "Mo(SiH3O)(OH)F2": {"spin": "triplet", "other_spins_over_it_kJ_mol": {"singlet, as one determinant that mixes spins (⟨S²⟩ is 0.95 in ωB97M-V), so the pure spin's gap can be twice this": {"ωB97M-V": 33.0, "PW6B95-D3(BJ)": 30.6, "PBE0-D3(BJ)": 33.4, "r²SCAN-D4": 39.6}}, "reacting_bonds": ["H–O 0.97 Å, order 0.94", "Si–O 1.66 Å, order 1.01"], "charges_e": ["Mo +0.94", "Si +0.39"], "dipole_D": 1.29, "symmetry_number": 1}}, "the_parted_bond_in_the_product": "H–Si 4.73 Å, order 0.00", "reaction_enthalpy_at_298_K_kJ_mol": {"ωB97M-V": -55.4, "PW6B95-D3(BJ)": -36.5, "PBE0-D3(BJ)": -34.5, "r²SCAN-D4": 12.0, "CCSD(T)": -1.6, "range": "67.4 kJ/mol, 241% of their mean size", "signs": "differ"}, "of_which_zero_point_kJ_mol": 11.2, "reaction_entropy_at_298_K_J_mol_K": -97.3, "ωB97M-V_reaction_free_energy_at_1_bar_kJ_mol": {"100 °C": -18.1, "200 °C": -7.0, "300 °C": 3.9, "400 °C": 14.8}, "paths": [{"whole_spin": "singlet", "tries": 192, "path": "The lowest found. A lower one may exist.", "stages": [{"saddle_between": "the reactants' complex and the product, by descents in DFT", "imaginary_mode_cm-1": "1322i", "enthalpy_over_the_free_reactants_at_298_K_kJ_mol": {"ωB97M-V": 172.5, "PW6B95-D3(BJ)": 153.6, "PBE0-D3(BJ)": 146.4, "r²SCAN-D4": 146.4, "CCSD(T)": 160.6, "range": "26.1 kJ/mol, 17% of their mean size", "signs": "agree"}, "of_which_zero_point_kJ_mol": 0.7, "entropy_at_298_K_J_mol_K": -145.9, "parting": ["H–Si 1.77 Å, order 0.45"], "forming": ["H–O 1.27 Å, order 0.42", "Si–O 1.99 Å, order 0.56"], "other_bonds_between_the_two": ["Mo–Si 3.35 Å, order 0.25", "Mo–H 2.39 Å, order 0.14"], "charge_on_the_first_reactants_atoms_e": -0.04, "structure_Å": "Mo 0.00 0.00 0.00; F -0.92 1.35 -0.84; F 1.82 -0.25 -0.10; O -0.51 -0.10 1.65; O -0.80 -1.51 -0.32; Si -1.82 -2.64 0.96; H -0.95 -3.80 0.65; H -1.16 -1.18 1.72; H -2.36 -2.93 2.34; H -3.02 -2.56 0.10"}]}, {"whole_spin": "triplet", "tries": 240, "path": "None was found, which doesn't show that the reaction is slow."}], "rates": {"whole_spin": "singlet", "caution": "Some of these results are doubtful; see the notes after them.", "°C": [100, 200, 300, 400], "log10_rate_constant_cm3_per_molecule_and_s": {"ωB97M-V": [-37.6, -32.6, -29.2, -26.8], "PW6B95-D3(BJ)": [-35.0, -30.5, -27.5, -25.3], "PBE0-D3(BJ)": [-33.9, -29.7, -26.8, -24.8], "r²SCAN-D4": [-33.9, -29.7, -26.8, -24.8], "CCSD(T)": [-35.9, -31.3, -28.1, -25.9], "range": [3.7, 2.9, 2.4, 2.0]}, "ωB97M-V_log10_chance_per_collision": [-28.2, -23.3, -19.9, -17.6], "ωB97M-V_limited_at_300_°C_by": "a saddle", "ωB97M-V_tunnelling_factor_at_the_highest_saddle": [4.1, 2.2, 1.7, 1.4], "notes_on_the_results": {"caution": ["The triplet path has no rate, and may lie lower, so the real rate may be far higher than the one given."]}}, "doubts": ["A single product has to lose its energy in collisions, so at a reactor's low pressure the rate can be far lower, or the product may fall apart in another way.", "Some of these results are doubtful; see the notes after them."], "notes_on_the_results": {"doubts": ["The rate is the singlet path's, which the products in their lowest spins can reach only by a change of spin. That crossing wasn't calculated, and can make it far slower, unless they can first form in that spin at little cost.", "The triplet path has no rate, and may lie lower, so the real rate may be far higher than the one given."]}, "run_times": ["search over shapes, conformers and spins, with the learned potential OrbMol-v2, 3 runs (5 to 10 atoms): 13 to 68 s each on 4 vCPUs (AMD EPYC, Intel Xeon).", "ωB97X-D3(BJ) relaxations and vibrations, and single points in four functionals, in PySCF (5 atoms): 117 s on 8 vCPUs (AMD EPYC).", "ωB97X-D3(BJ) relaxations and vibrations, and single points in four functionals, in PySCF (5 atoms): 24 s on 4 vCPUs (AMD EPYC).", "ωB97X-D3(BJ) relaxations and vibrations, and single points in four functionals, in PySCF (10 atoms): 2,231 s on 16 vCPUs (AMD EPYC).", "search for a reaction's path, with the learned potential OrbMol-v2, 4 runs (10 atoms): 247 to 417 s each on 16 vCPUs (AMD EPYC).", "ωB97X-D3(BJ) saddle search and vibrations, and single points in four functionals, in PySCF (10 atoms): 1,162 s on 8 vCPUs (Intel Xeon).", "CCSD(T) in a triple-zeta basis, and MP2 in that and a quadruple-zeta one, in PySCF, 2 runs (10 atoms): 824 to 4,991 s each on 16 vCPUs (AMD EPYC).", "CCSD(T) in a triple-zeta basis, and MP2 in that and a quadruple-zeta one, in PySCF (5 atoms): 209 s on 8 vCPUs (AMD EPYC).", "CCSD(T) in a triple-zeta basis, and MP2 in that and a quadruple-zeta one, in PySCF (5 atoms): 38 s on 4 vCPUs (AMD EPYC)."]}